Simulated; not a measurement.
{"formula": "CaIr6Al12", "space_group": "R-3m", "property": "Bader charges", "method": {"name": "r²SCAN, with Bader's analysis of the density", "program": "our DFT code", "known_error": "In our tests on over 100 crystals, our DFT code's and VASP's mean charges of an element differed by 0.01 e in the median, and by about 0.3 e at most, in perchlorates, where our DFT code's match a calculation with all the electrons."}, "notes": ["Sites are numbered by element in the order of the structure's list, and are given only where an element's atoms differ by 0.05 e or more.", "A Bader charge is not an oxidation state: in a salt it's usually smaller, and in an alloy it also counts how the atoms share the space.", "Our own script averages the atoms' charges, and gives any maximum of the density on a bond between two like atoms of a non-metal or metalloid to those atoms.", "Electrons between the atoms, as in an electride, count as an atom's unless the density has a maximum there.", "The values leave out spin–orbit coupling."], "values": {"mean_charges_e": {"Ca": 1.44, "Ir": -3.94, "Al": 1.85}, "charges_of_unlike_sites_e": {"Al1": 2.03, "Al2": 1.67}, "mean_basin_volumes_Å3": {"Ca": 16.3, "Ir": 35.5, "Al": 7.5}}, "structure": {"cell": {"a": 11.442, "c": 8.463}, "sites": [["Ca", "3a", 0, 0, 0], ["Ir", "18h", 0.1369, 0.8631, 0.594], ["Al", "18g", 0.38, 0, 0.5], ["Al", "18h", 0.0938, 0.9062, 0.3191]], "relaxed_in": "r²SCAN", "starting_structure": "a guess, made by putting other elements into a known structure and scaling its cell"}, "ground_state": {"method": "r²SCAN", "program": "our DFT code", "energy_above_hull_meV_per_atom": 121, "magnetic_order": "none"}, "run_times": {"this_property": ["Our DFT code, r²SCAN single point with Bader charges (19 atoms, 7×7×7 k-mesh): 24 s on 16 vCPUs (AMD EPYC)."]}}